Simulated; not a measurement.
{"series": "The 180° wall on (11-20), the armchair inversion boundary, in AlN alloyed with B, in arrangement 1", "what_changes": "the share of its Al that is replaced", "about": "These values are gathered from the members' own records, and the series may have further members that aren't given here. A pair of members is compared in the methods that have both. The methods disagree on it if two put it in opposite orders, each by more than any stated margin, and it's otherwise too close to tell if one is within that margin. Signs are counted likewise. A percentage is null where the mean size is within the margin. Agreement between methods doesn't show that they're right.", "quantities": [{"quantity": "the wall's energy, in mJ/m²", "methods_and_checks": ["Plane-wave PAW DFT at 0 K in the DFT code. The structures are r²SCAN+rVV10's, and the other methods are single points on those, scaled to their own lattices. No directly measured wall energy was found to check these against."], "members": [{"member": "4.2%", "r²SCAN+rVV10": 310.0, "r²SCAN": 296.0, "PBEsol": 304.0, "LDA": 320.0, "HSE06": 300.0}, {"member": "8.3%", "r²SCAN+rVV10": 312.0, "r²SCAN": 298.0, "PBEsol": 305.0, "LDA": 321.0, "HSE06": 302.0}, {"member": "12.5%", "r²SCAN+rVV10": 317.0, "r²SCAN": 302.0, "PBEsol": 311.0, "LDA": 329.0, "HSE06": 306.0}, {"member": "16.7%", "r²SCAN+rVV10": 332.0, "r²SCAN": 315.0, "PBEsol": 323.0, "LDA": 343.0, "HSE06": 316.0}, {"member": "20.8%", "r²SCAN+rVV10": 356.0, "r²SCAN": 338.0, "PBEsol": 355.0, "LDA": 379.0, "HSE06": 346.0}], "agreement": {"margin": 10.0, "all methods": {"on_each_member's_sign": {"agree": 5, "disagree": 0}, "on_each_pair's_order": {"agree": 6, "disagree": 0, "too_close_to_tell": 4}}, "r²SCAN against r²SCAN+rVV10": {"on_each_member's_sign": {"agree": 5, "disagree": 0}, "on_each_pair's_order": {"agree": 7, "disagree": 0, "too_close_to_tell": 3}, "mean_difference": -15.6, "mean_absolute_difference_as_percent_of_the_mean_size": 4.8, "mean_absolute_difference_in_changes_between_members_as_percent_of_their_mean_size": 9.8}, "PBEsol against r²SCAN+rVV10": {"on_each_member's_sign": {"agree": 5, "disagree": 0}, "on_each_pair's_order": {"agree": 7, "disagree": 0, "too_close_to_tell": 3}, "mean_difference": -5.8, "mean_absolute_difference_as_percent_of_the_mean_size": 1.8, "mean_absolute_difference_in_changes_between_members_as_percent_of_their_mean_size": 15.2}, "LDA against r²SCAN+rVV10": {"on_each_member's_sign": {"agree": 5, "disagree": 0}, "on_each_pair's_order": {"agree": 7, "disagree": 0, "too_close_to_tell": 3}, "mean_difference": 13.0, "mean_absolute_difference_as_percent_of_the_mean_size": 4.0, "mean_absolute_difference_in_changes_between_members_as_percent_of_their_mean_size": 26.8}, "HSE06 against r²SCAN+rVV10": {"on_each_member's_sign": {"agree": 5, "disagree": 0}, "on_each_pair's_order": {"agree": 6, "disagree": 0, "too_close_to_tell": 4}, "mean_difference": -11.4, "mean_absolute_difference_as_percent_of_the_mean_size": 3.5, "mean_absolute_difference_in_changes_between_members_as_percent_of_their_mean_size": 11.6}}}, {"quantity": "the mean barrier to one step of the wall, in mJ/m²", "methods_and_checks": ["Plane-wave PAW DFT at 0 K in the DFT code. The structures are r²SCAN+rVV10's, and the other methods are single points on those, scaled to their own lattices. These barriers are for a periodic cell, and none has been checked against a measurement. In AlN eight defects' effects on one changed by 100% of their mean size, on average, in a cell of twice the area. The wall was held flat, so that all the rows of atoms in one plane reverse together. A wall that moves row by row meets lower barriers."], "members": [{"member": "4.2%", "r²SCAN+rVV10": 285.0, "r²SCAN": 284.0, "PBEsol": 259.0, "LDA": 274.0, "HSE06": 280.0}, {"member": "8.3%", "r²SCAN+rVV10": 273.0, "r²SCAN": 272.0, "PBEsol": 252.0, "LDA": 267.0, "HSE06": 270.0}, {"member": "12.5%", "r²SCAN+rVV10": 274.0, "r²SCAN": 274.0, "PBEsol": 253.0, "LDA": 266.0, "HSE06": 271.0}, {"member": "16.7%", "r²SCAN+rVV10": 284.0, "r²SCAN": 289.0, "PBEsol": 267.0, "LDA": 276.0, "HSE06": 295.0}], "agreement": {"margin": 10.0, "all methods": {"on_each_member's_sign": {"agree": 4, "disagree": 0}, "on_each_pair's_order": {"agree": 0, "disagree": 0, "too_close_to_tell": 6}}, "r²SCAN against r²SCAN+rVV10": {"on_each_member's_sign": {"agree": 4, "disagree": 0}, "on_each_pair's_order": {"agree": 2, "disagree": 0, "too_close_to_tell": 4}, "mean_difference": 0.75, "mean_absolute_difference_as_percent_of_the_mean_size": 0.6, "mean_absolute_difference_in_changes_between_members_as_percent_of_their_mean_size": null}, "PBEsol against r²SCAN+rVV10": {"on_each_member's_sign": {"agree": 4, "disagree": 0}, "on_each_pair's_order": {"agree": 1, "disagree": 0, "too_close_to_tell": 5}, "mean_difference": -21.2, "mean_absolute_difference_as_percent_of_the_mean_size": 7.6, "mean_absolute_difference_in_changes_between_members_as_percent_of_their_mean_size": null}, "LDA against r²SCAN+rVV10": {"on_each_member's_sign": {"agree": 4, "disagree": 0}, "on_each_pair's_order": {"agree": 0, "disagree": 0, "too_close_to_tell": 6}, "mean_difference": -8.25, "mean_absolute_difference_as_percent_of_the_mean_size": 3.0, "mean_absolute_difference_in_changes_between_members_as_percent_of_their_mean_size": null}, "HSE06 against r²SCAN+rVV10": {"on_each_member's_sign": {"agree": 4, "disagree": 0}, "on_each_pair's_order": {"agree": 1, "disagree": 0, "too_close_to_tell": 5}, "mean_difference": 0.0, "mean_absolute_difference_as_percent_of_the_mean_size": 2.0, "mean_absolute_difference_in_changes_between_members_as_percent_of_their_mean_size": null}}}]}